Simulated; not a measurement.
{"material": "Pm-3m LaMg(100) on Ibam SiS₂(010)", "family": "metals on semiconductors and insulators", "design": {"substrate": "SiS2", "film": "LaMg", "fit": 1}, "method": "One abrupt interface between two stoichiometric slabs in vacuum, at 0 K, with the film strained to the substrate. Indices are on the axes of each space group's standard setting. Each crystal was relaxed beforehand in r²SCAN+rVV10 in VASP. The learned potential PET-MAD ranked its faces and endings, and with D3 chose the arrangement, and but for magnetic metals and some other magnets set the film's thinning and inner displacements and each slab's far face, which DFT holds as they are. r²SCAN+rVV10 in our DFT code (PAW, 480 eV, dipole correction) relaxed up to 6 Å on each side of the interface, and the same atoms of each slab alone, for up to three pairs of endings. The values are those of the pair with the highest work of separation less the cost of its two cuts, which is the potential's less what the bare slabs gain in DFT. Band edges are those of the unstrained bulk crystals in HSE06, plus any spin–orbit shift from r²SCAN in VASP, lined up by the atoms' potentials in each slab's middle, and followed to the interface along any field there.", "check_against_measurements": {"summary": "The barriers were compared with published measurements on 249 pairs, whatever face was measured and with a pair's two barriers related by its measured gap, and were 0.45 eV off for electrons and 0.53 for holes (root mean square), with the largest misses on wide gaps. Their differences between two substrates under one metal beat predicting none, though for electrons only narrowly without the gaps of over 5 eV, but those between two metals on one substrate didn't: they were 0.44 eV off against 0.38, though 70% of those measured at 0.2 eV or more had the right sign. The works were compared with those of 62 pairs, mostly from liquid drops on ceramics or glass and then raised by 28% (the median by which the solid metals' calculated surface energies exceed their liquids' measured surface tensions), and were 0.76 J/m² too high on average, most of all on nitrides, SiC and diamond, and their differences were worse than predicting none (1.04 against 0.54 J/m²). The dipole is unchecked. Where two metals' barriers were calculated to differ by 0.65 eV or more, the measured difference was typically a third of that, so a ranking of metals is the calculation's, and may not hold in real contacts. The 25 electron barriers that were calculated at 0.6 eV or less, with 1.5 eV or more for holes, were 0.5 eV too low on average. About a fifth of the library was added after this comparison: most of its magnets, ordered alloys and semimetals, every crystal of over 24 atoms, and those with Pr, Nd or a noble gas. Eleven electron barriers with those metals, seven of them Cr's, were then 0.77 eV off, or 0.43 without Cr on BN, which was 2.2 eV too low. Three more were stopped unfinished.", "properties": {"electron barrier": {"bar": "missed, with an error in a change of substrate of 0.63 eV, against a bar of 0.40 and 1.31 for predicting no change", "least_change_taken_as_resolved": "0.65 eV"}, "hole barrier": {"bar": "missed, with an error in a change of substrate of 0.80 eV, against a bar of 0.40 and 1.71 for predicting no change", "least_change_taken_as_resolved": "0.8 eV"}}, "failed": {"a barrier's change between two metals on one substrate": "an error of 0.44 eV, against a bar of 0.40 and 0.38 for predicting no change", "work of separation": "an error in a change of 1.04 J/m², against a bar of 0.45 and 0.54 for predicting no change"}}, "known_limit": "Against measurements of liquid metals on crystals with a gap, this method's works of separation did worse than predicting no change. They are those of ideal, clean faces, and can be many times the measured ones, above all on diamond, SiC and nitrides. Our DFT code often warns that a k-mesh, which is shifted off Γ, lacks the crystal's symmetry. For 107 bulk crystals with that warning, the HSE06 gaps were within 0.1 eV of VASP's. Its effect on the slabs is untested.", "warnings": ["Nothing tests how far the two crystals would react in time, or whether this interface could be grown. Other faces, endings or oxygen contents can give very different values."], "caution": "Some of these results are doubtful; see the notes after them.", "substrate": {"formula": "SiS2", "space_group": "Ibam", "lattice_lengths_A": [5.58, 9.494, 5.525], "face": "(010)", "cells_in_the_ending": 1, "outer_planes_before_relaxing": "S₂, Si₂ at 1.1 Å, S₂ at 2.3 Å", "on_the_relaxed_bare_face": "each element's outermost atom lies at a depth of 0.0 Å for S and 1.2 Å for Si", "hse06_gap_eV": 3.88, "r2scan_rvv10_gap_without_spin_orbit_coupling_eV": 3.13, "spin_orbit_coupling_included": false, "bare_ionisation_energy_eV": 6.88, "bare_electron_affinity_eV": 3.01}, "film": {"formula": "LaMg", "space_group": "Pm-3m", "lattice_lengths_A": [3.963, 3.963, 3.963], "face": "(100)", "cells_in_the_ending": 1, "outer_planes_before_relaxing": "La, Mg at 2.0 Å", "on_the_relaxed_bare_face": "each element's outermost atom lies at a depth of 0.0 Å for La and 1.9 Å for Mg", "note": "The lattice lengths are the unstrained crystal's, and the bare levels the strained film's.", "bare_work_function_eV": 2.54}, "fit": "2 cells of LaMg(100) on 1 of SiS₂(010), with [01-1] along [001], in 30.8 Å² and 36 atoms; the film is strained by −0.5% and −1.4% in the plane and +1.4% along its normal", "values": {"electron_barrier_eV": 2.11, "hole_barrier_eV": 1.76, "work_of_separation_J_per_m2": 3.46, "shortest_distance_across_A": 2.48, "interface_dipole_eV": -2.58}, "standard_errors": {}, "definitions": {"electron_barrier_eV": "The substrate's conduction edge less the Fermi level.", "hole_barrier_eV": "The Fermi level less the substrate's valence edge.", "work_of_separation_J_per_m2": "The energy to part the interface into two relaxed slabs, with the film still strained.", "shortest_distance_across_A": "The shortest distance between an atom of the substrate and one of the film.", "interface_dipole_eV": "How far joining raises the film's levels against the substrate's, from where a common vacuum level puts them."}, "search": ["the learned potential PET-MAD, with D3's dispersion, relaxed 32 placings of 2 pairs of endings, and has a work of separation of 3.56 J/m² for this one", "SiS₂ ends, before relaxing and in one cell of its face, in S₂, Si₂ at 1.1 Å, S₂ at 2.3 Å", "LaMg ends, before relaxing and in one cell of its face, in La, Mg at 2.0 Å"], "other_endings": [], "bonding": "shortest distance across 2.48 Å (Mg–S, the film's atom first); contacts within 1.17 times their covalent radii and 0.7 Å of both atoms' shortest: Mg–S 6.5 per nm² at 2.48–2.63 Å, La–S 29.2 per nm² at 2.77–3.14 Å, La–Si 13.0 per nm² at 3.15–3.22 Å", "structure": {"cell_A": [[5.525, 0.0, 0.0], [0.0, 5.58, 0.0], [0.0, 0.0, 43.2]], "symbols": "S S Si Si S S S S Si Si S S S S Si Si S S S S Si Si S S Mg La Mg La Mg La Mg La Mg La Mg La", "substrate_atoms": 24, "positions_from_the_learned_potential_A": [[5.52, 3.94, 6.98], [2.76, 1.65, 6.97], [4.14, 2.79, 8.13], [1.38, 2.79, 8.13], [5.52, 1.63, 9.26], [2.76, 3.95, 9.27], [2.76, 1.17, 11.84], [0.0, 4.41, 11.84], [1.38, 5.58, 12.96], [4.14, 5.58, 12.96], [2.76, 4.41, 14.09], [0.0, 1.17, 14.09], [0.0, 3.96, 16.58], [2.76, 1.62, 16.58], [4.14, 2.79, 17.71], [1.38, 2.79, 17.71], [0.0, 1.62, 18.84], [2.76, 3.96, 18.84], [2.76, 1.12, 21.05], [5.52, 4.45, 21.91], [1.4, 0.51, 22.61], [4.13, 0.5, 22.62], [2.76, 2.86, 25.34], [5.52, 5.54, 25.55], [0.02, 0.05, 36.23], [0.01, 2.84, 34.22], [0.01, 0.06, 32.2], [0.01, 2.84, 30.2], [0.01, 0.08, 28.1], [5.52, 2.78, 24.3], [2.78, 2.84, 36.23], [2.77, 0.05, 34.22], [2.77, 2.85, 32.2], [2.77, 0.05, 30.17], [2.77, 2.82, 28.01], [2.76, 0.07, 25.53]], "relaxed_positions_A": [[5.52, 3.94, 6.98], [2.76, 1.65, 6.97], [4.14, 2.79, 8.13], [1.38, 2.79, 8.13], [5.52, 1.63, 9.26], [2.76, 3.95, 9.27], [2.76, 1.17, 11.84], [0.0, 4.41, 11.84], [1.38, 5.58, 12.96], [4.14, 5.58, 12.96], [2.76, 4.41, 14.09], [0.0, 1.17, 14.09], [0.0, 3.96, 16.58], [2.76, 1.62, 16.58], [4.14, 2.79, 17.71], [1.38, 2.79, 17.71], [0.0, 1.62, 18.84], [2.76, 3.96, 18.84], [2.76, 1.17, 21.06], [5.53, 4.41, 21.91], [1.42, 0.46, 22.61], [4.11, 0.46, 22.61], [2.76, 2.85, 25.34], [5.53, 5.45, 25.59], [0.01, 0.06, 36.25], [0.0, 2.86, 34.24], [0.0, 0.07, 32.22], [0.0, 2.85, 30.25], [0.0, 0.1, 28.06], [5.53, 2.72, 24.28], [2.77, 2.85, 36.25], [2.77, 0.07, 34.24], [2.77, 2.86, 32.22], [2.77, 0.08, 30.21], [2.77, 2.82, 27.97], [2.76, 0.07, 25.51]], "largest_force_eV_per_A": 0.043}, "notes_on_the_results": {"warnings": ["The joined cell has rearranged, moving an atom of S in SiS₂ by 2.4 Å and an atom of La in LaMg by 1.9 Å, and another search could end elsewhere.", "The crystals have begun to react or mix, and the values include that. These atoms have lost at least half of their shortest bonds to their own crystal, and are bonded to the other: 2 Si of SiS₂ (from S to La), 2 S of SiS₂ (from Si to Mg) and 1 La of LaMg (from Mg to S)."]}, "run_times": ["structure search with the learned potential PET-MAD and D3 (36 atoms): 108 s on 16 vCPUs (AMD EPYC).", "r²SCAN+rVV10 potentials and edges of a bulk crystal in our DFT code (6 atoms): 4 s on 16 vCPUs (AMD EPYC).", "HSE06 band edges of a bulk crystal in our DFT code (6 atoms): 7 s on 16 vCPUs (AMD EPYC).", "r²SCAN+rVV10 relaxation of a slab in our DFT code, 2 runs (24 to 36 atoms): 27 to 115 s each on 16 vCPUs (AMD EPYC).", "r²SCAN+rVV10 single point of a slab in our DFT code, 2 runs (24 to 36 atoms): 20 to 42 s each on 16 vCPUs (AMD EPYC).", "r²SCAN+rVV10 relaxation of a slab in our DFT code (12 atoms): 74 s on 16 vCPUs (AMD EPYC).", "r²SCAN+rVV10 single point of a slab in our DFT code (12 atoms): 46 s on 16 vCPUs (AMD EPYC)."]}